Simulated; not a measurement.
{"property": "migration barrier, by several methods", "host": "In2O3", "host_structure": "bixbyite", "defect": "vacancy of O", "charge": 2, "unpaired_electrons": 0, "definition": "One hop of an atom of O into the fully charged vacancy, over the second shortest distance between two sites of that element (in r²SCAN's perfect crystal, 2.83 Å), counted from the lower of its two ends. It had one elastic band, and no other path or form was sought, so it needn't be the barrier to long-range diffusion. That charge needn't be the stable one.", "in_every_method": "The structures are r²SCAN's, in fixed supercells on the host's r²SCAN lattice, and the other methods' values are at those. A method shares the doubts of those that it builds on. There is no zero-point, thermal or spin–orbit term, and the two functionals have no added dispersion term. The supercells have no spin polarisation. A charged cell has a uniform background, and no correction, which would nearly cancel in a barrier.", "check_against_measurements": "The measured barriers were in cubic halides, LiH, MgO and SrTiO₃, and all but one were under 1 eV, so they say little of other oxides, nitrides or higher charges, whose errors may be several times as large.", "methods": [{"method": "r²SCAN", "program": "dft", "how": "Plane-wave PAW DFT at 520 eV, in 320 sites. The structures were relaxed with one mean-value k-point, and the value is from single points with 2×2×2 k-points.", "known_error": "It missed 18 measured barriers of vacancies in simple salts and oxides by 0.10 eV on average (at worst 0.34 too low).", "barrier_eV": 1.22, "energies_of_the_band's_images_as_relaxed_eV": [0.0, 0.34, 0.86, 1.22, 0.89, 0.28, 0.0]}, {"method": "HSE06", "program": "dft", "how": "r²SCAN's value, plus the change from r²SCAN to HSE06 in self-consistent single points, in 80 sites at 520 eV with 2×2×2 k-points.", "known_error": "It missed 18 measured barriers of vacancies in simple salts and oxides by 0.12 eV on average (at worst 0.38 too low).", "barrier_eV": 1.17}, {"method": "RPA+ on r²SCAN's orbitals", "program": "dft", "how": "r²SCAN's value, plus the change from r²SCAN to exact exchange with random-phase correlation and a local short-range correction, evaluated once on r²SCAN's orbitals. That is for the whole cell of 80 sites at 500 eV, without the cores' correlation, at the one k-point (½, ½, 0).", "known_error": "It missed 18 measured barriers of vacancies in simple salts and oxides by 0.09 eV on average (at worst 0.33 too low). Another k-point moved its change by up to 0.24 eV in a test with a small gap, and by 0.03 or less in four others.", "barrier_eV": 1.21, "each_run_with_its_scf": ["19.1 minutes on 32 vCPUs, with 20 GiB", "24.0 minutes on 32 vCPUs, with 20 GiB"]}, {"method": "RPA+ on HSE06's orbitals", "program": "dft", "how": "HSE06's value, plus the change from HSE06 to exact exchange with random-phase correlation and a local short-range correction, evaluated once on HSE06's orbitals. That is for the whole cell of 80 sites at 500 eV, without the cores' correlation, at the one k-point (½, ½, 0).", "known_error": "It missed 18 measured barriers of vacancies in simple salts and oxides by 0.09 eV on average (at worst 0.34 too low). Other k-points moved its change by up to 0.05 eV in five hops in Si and Ge.", "barrier_eV": 1.21, "each_run_with_its_scf": ["22.8 minutes on 32 vCPUs, with 26 GiB", "23.1 minutes on 32 vCPUs, with 26 GiB"]}, {"method": "CCSD(T) embedded in RPA+", "program": "dft", "how": "The value in RPA+ on HSE06's orbitals, plus the change when coupled cluster with singles, doubles and perturbative triples replaces it for 64 electrons on and around 3 O and 4 In, in the same cell and at the same k-point. It keeps about 8 to 11 virtual natural orbitals for each occupied one, with an MP2 correction for more. The rest of the crystal stays in RPA+.", "known_error": "It missed 18 measured barriers of vacancies in simple salts and oxides by 0.09 eV on average (at worst 0.34 too low). A larger region or more virtual orbitals moved it by up to 0.03 eV in five simple closed-shell hops.", "barrier_eV": 1.22, "each_run_with_its_scf_and_rpa": ["69.9 minutes on 32 vCPUs, with 40 GiB", "71.7 minutes on 32 vCPUs, with 40 GiB"]}], "warnings_in_those_runs": {"correlation_precision": "With these settings, the correlated method runs partly below double precision."}, "structures": {"about": "r²SCAN's places in the smaller cell, in Å, of the atoms near the change, at the minimum and then at the saddle, where like atoms are paired by nearness. A star marks CCSD(T)'s region.", "unit_cell_ang": [[-5.079, 5.079, 5.079], [5.079, -5.079, 5.079], [5.079, 5.079, -5.079]], "supercell_ang": [[0.0, 10.157, 0.0], [10.157, 0.0, 0.0], [0.0, 0.0, -10.157]], "atoms": ["O* 0.00 0.00 0.00 → 0.41 -1.29 0.47", "In* 1.41 -1.12 -1.14 → 1.53 -1.25 -1.16", "In* -1.36 -1.08 1.32 → -1.36 -1.20 1.38", "In* -1.52 1.29 -1.00 → -1.65 1.38 -1.06", "In* 1.37 0.94 1.54 → 1.42 0.88 1.60", "O* -0.08 -0.27 2.75 → -0.12 -0.17 2.78", "O* 2.77 -0.28 0.30 → 2.86 -0.19 0.30", "O -2.80 0.16 0.40 → -2.64 0.18 0.41", "O -0.04 -2.23 -2.23 → -0.03 -2.26 -2.33", "O 0.03 2.39 -1.92 → 0.03 2.29 -1.84", "O 2.20 -2.56 2.52 → 2.27 -2.57 2.59", "O -2.20 -2.61 0.04 → -2.34 -2.66 0.03", "In -0.94 -3.83 -1.11 → -0.94 -3.76 -1.10", "In 1.43 -4.26 1.64 → 1.41 -4.17 1.62", "O -2.27 -0.29 -2.33 → -2.26 -0.27 -2.32"]}, "run_times": ["r²SCAN relaxation of the crystal, in the DFT code (40 atoms): 25 s on 16 vCPUs (AMD EPYC).", "r²SCAN relaxation, in the DFT code, 4 runs (79 to 319 atoms): 14 to 182 s each on 16 vCPUs (AMD EPYC).", "r²SCAN elastic band, in the DFT code, 2 runs (79 to 319 atoms): 56 to 549 s each on 32 vCPUs (AMD EPYC).", "r²SCAN single point, in the DFT code, 4 runs (79 to 319 atoms): 17 to 378 s each on 16 vCPUs (AMD EPYC).", "HSE06 single point, in the DFT code, 2 runs (79 atoms): 98 to 109 s each on 16 vCPUs (AMD EPYC).", "RPA+ single point on r²SCAN's orbitals, in the DFT code, 2 runs (79 atoms): 1,145 to 1,444 s each on 32 vCPUs (AMD EPYC).", "RPA+ single point on HSE06's orbitals, in the DFT code, 2 runs (79 atoms): 1,371 to 1,388 s each on 32 vCPUs (AMD EPYC).", "CCSD(T) within RPA+ single point on HSE06's orbitals, in the DFT code, 2 runs (79 atoms): 4,197 to 4,300 s each on 32 vCPUs (AMD EPYC)."]}